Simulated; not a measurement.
{"material": "I4₁/a BaWO₄(001) on F-43m AlP(110)", "family": "junctions of semiconductors and insulators", "design": {"substrate": "AlP", "film": "BaWO4", "fit": 1}, "method": "One abrupt interface between two stoichiometric slabs in vacuum, at 0 K, with the film strained to the substrate. Indices are on the axes of each space group's standard setting. Each crystal was relaxed beforehand in r²SCAN+rVV10 in VASP. The learned potential PET-MAD ranked its faces and endings, and with D3 chose the arrangement, and but for magnetic metals and some other magnets set the film's thinning and inner displacements and each slab's far face, which DFT holds as they are. r²SCAN+rVV10 in our DFT code (PAW, 480 eV, dipole correction) relaxed up to 6 Å on each side of the interface, and the same atoms of each slab alone, for up to three pairs of endings. The values are those of the pair with the highest work of separation less the cost of its two cuts, which is the potential's less what the bare slabs gain in DFT. Band edges are those of the unstrained bulk crystals in HSE06, plus any spin–orbit shift from r²SCAN in VASP, lined up by the atoms' potentials in each slab's middle, and followed to the interface along any field there.", "check_against_measurements": {"summary": "The valence offsets were compared with published measurements on 103 pairs, whatever face was measured, and the conduction offsets on 40, many of them derived from measured gaps. They were 0.91 and 0.93 eV off (root mean square). Half of the valence offsets were within 0.38 eV, but 19 missed by over 1 eV, and the worst by 3.9 eV. Sorted afterwards, those with a face that is said to be made neutral by a partly filled plane, or with a warning of a field, did no better than predicting no change, and those with a gap of over 6 eV were about 1.2 eV off. The work and the dipole are unchecked. About a fifth of the library was added after this comparison: most of its magnets, ordered alloys and semimetals, every crystal of over 24 atoms, and those with Pr, Nd or a noble gas.", "properties": {"valence offset": {"bar": "missed, with a mean error in a change of 0.92 eV, against a bar of 0.35 and 1.76 for predicting no change", "least_change_taken_as_resolved": "0.95 eV"}, "conduction offset": {"bar": "missed, with a mean error in a change of 0.70 eV, against a bar of 0.35 and 1.42 for predicting no change", "least_change_taken_as_resolved": "0.95 eV"}}}, "known_limit": "Our DFT code often warns that a k-mesh, which is shifted off Γ, lacks the crystal's symmetry. For 107 bulk crystals with that warning, the HSE06 gaps were within 0.1 eV of VASP's. Its effect on the slabs is untested.", "warnings": ["Nothing tests how far the two crystals would react in time, or whether this interface could be grown. Other faces, endings or oxygen contents can give very different values."], "caution": "Some of these results are doubtful; see the notes after them.", "substrate": {"formula": "AlP", "space_group": "F-43m", "lattice_lengths_A": [5.464, 5.464, 5.464], "face": "(110)", "cells_in_the_ending": 1, "outer_planes_before_relaxing": "AlP, AlP at 1.9 Å", "on_the_relaxed_bare_face": "each element's outermost atom lies at a depth of 0.0 Å for P and 0.6 Å for Al", "hse06_gap_eV": 2.27, "r2scan_rvv10_gap_without_spin_orbit_coupling_eV": 1.86, "spin_orbit_coupling_included": false, "bare_ionisation_energy_eV": 6.29, "bare_electron_affinity_eV": 4.03}, "film": {"formula": "BaWO4", "space_group": "I4_1/a", "lattice_lengths_A": [5.609, 5.609, 12.56], "face": "(001)", "cells_in_the_ending": 1, "outer_planes_before_relaxing": "O₂, BaW at 1.0 Å, O₂ at 2.0 Å", "on_the_relaxed_bare_face": "each element's outermost atom lies at a depth of 0.0 Å for O, 0.9 Å for Ba and 1.0 Å for W", "note": "The lattice lengths are the unstrained crystal's, and the bare levels the strained film's.", "hse06_gap_eV": 6.22, "r2scan_rvv10_gap_without_spin_orbit_coupling_eV": 5.19, "spin_orbit_coupling_included": true, "bare_ionisation_energy_eV": 7.98, "bare_electron_affinity_eV": 1.77}, "fit": "2 cells of BaWO₄(001) on 3 of AlP(110), with [100] along [001], in 63.3 Å² and 132 atoms; the film is strained by +3.3% and −2.6% in the plane and −0.3% along its normal", "values": {"valence_offset_eV": -3.64, "conduction_offset_eV": 0.31, "work_of_separation_J_per_m2": 0.8, "shortest_distance_across_A": 1.83, "interface_dipole_eV": -1.95, "alignment": "straddling (type I), with the lower conduction edge in AlP and the higher valence edge in AlP"}, "standard_errors": {}, "definitions": {"valence_offset_eV": "The film's valence edge less the substrate's.", "conduction_offset_eV": "The film's conduction edge less the substrate's.", "work_of_separation_J_per_m2": "The energy to part the interface into two relaxed slabs, with the film still strained.", "shortest_distance_across_A": "The shortest distance between an atom of the substrate and one of the film.", "interface_dipole_eV": "How far joining raises the film's levels against the substrate's, from where a common vacuum level puts them."}, "search": ["the learned potential PET-MAD, with D3's dispersion, relaxed 32 placings, and has a work of separation of 0.84 J/m² for this one", "AlP ends, before relaxing and in one cell of its face, in AlP, AlP at 1.9 Å", "BaWO₄ ends, before relaxing and in one cell of its face, in O₂, BaW at 1.0 Å, O₂ at 2.0 Å"], "other_endings": [], "bonding": "shortest distance across 1.83 Å (O–Al, the film's atom first); contacts within 1.17 times their covalent radii and 0.7 Å of both atoms' shortest: O–Al 3.2 per nm² at 1.83 Å, Ba–P 4.7 per nm² at 3.15–3.58 Å, Ba–Al 1.6 per nm² at 3.76 Å", "structure": {"cell_A": [[0.0, 5.464, 0.0], [-11.59, 0.0, 0.0], [0.0, 0.0, 50.4]], "symbols": "Al P Al P Al P Al P Al P Al P Al P Al P Al P Al P Al P Al P Al P Al P Al P Al P Al P Al P Al P Al P Al P Al P Al P Al P Al P Al P Al P Al P Al P Al P O O Ba W O O O O Ba W O O O O Ba W O O O O Ba W O O O O Ba W O O O O Ba W O O O O Ba W O O O O Ba W O O O O Ba W O O O O Ba W O O O O Ba W O O O O Ba W O O", "substrate_atoms": 60, "positions_from_the_learned_potential_A": [[-5.8, 2.33, 7.12], [-7.73, 1.22, 6.51], [-7.73, 0.0, 8.53], [-5.8, 4.1, 8.63], [-5.79, 2.72, 10.57], [-7.73, 1.34, 10.53], [-7.73, 0.0, 12.47], [-5.8, 4.1, 12.47], [-5.8, 2.73, 14.4], [-7.73, 1.37, 14.4], [-7.73, 0.0, 16.34], [-5.8, 4.1, 16.34], [-5.8, 2.73, 18.27], [-7.73, 1.37, 18.27], [-7.73, 5.44, 20.15], [-5.78, 4.09, 20.19], [-5.76, 2.72, 22.16], [-7.72, 1.41, 22.02], [-7.71, 5.06, 23.45], [-5.85, 3.94, 24.16], [-1.94, 2.33, 7.12], [-3.87, 1.22, 6.51], [-3.86, 0.0, 8.53], [-1.93, 4.1, 8.63], [-1.93, 2.72, 10.57], [-3.86, 1.34, 10.53], [-3.86, 0.0, 12.47], [-1.93, 4.1, 12.47], [-1.93, 2.73, 14.4], [-3.86, 1.37, 14.4], [-3.86, 0.0, 16.34], [-1.93, 4.1, 16.34], [-1.93, 2.73, 18.27], [-3.86, 1.37, 18.27], [-3.85, 5.46, 20.21], [-1.93, 4.07, 20.22], [-1.93, 2.73, 22.23], [-3.85, 1.34, 22.16], [-3.91, 5.28, 23.99], [-1.93, 4.02, 24.18], [-9.66, 2.33, 7.12], [-0.0, 1.22, 6.51], [-0.0, 0.0, 8.53], [-9.66, 4.1, 8.63], [-9.66, 2.72, 10.57], [-11.59, 1.34, 10.53], [0.0, 0.0, 12.47], [-9.66, 4.1, 12.47], [-9.66, 2.73, 14.4], [0.0, 1.37, 14.4], [0.0, 0.0, 16.34], [-9.66, 4.1, 16.34], [-9.66, 2.73, 18.27], [0.0, 1.37, 18.27], [-0.01, 5.46, 20.21], [-9.67, 4.09, 20.19], [-9.69, 2.73, 22.16], [-0.01, 1.35, 22.15], [-11.56, 5.32, 24.0], [-9.61, 4.0, 24.11], [-10.04, 5.3, 43.88], [-0.09, 2.91, 43.89], [-2.15, 1.36, 42.98], [-10.85, 4.1, 42.88], [-9.53, 3.27, 41.97], [-0.58, 4.91, 41.95], [-0.56, 2.1, 40.84], [-9.56, 0.61, 40.84], [-2.16, 4.09, 39.86], [-10.85, 1.36, 39.86], [-0.02, 0.09, 38.85], [-10.1, 2.63, 38.86], [-1.4, 2.63, 37.75], [-8.71, 0.09, 37.76], [-10.85, 4.09, 36.73], [-2.16, 1.36, 36.75], [-0.87, 0.67, 35.74], [-9.25, 2.04, 35.74], [-9.25, 4.77, 34.61], [-0.87, 3.4, 34.61], [-10.85, 1.36, 33.62], [-2.16, 4.09, 33.6], [-8.71, 2.82, 32.59], [-1.4, 5.37, 32.6], [-10.1, 5.37, 31.49], [-0.02, 2.82, 31.49], [-2.19, 1.34, 30.51], [-10.81, 4.06, 30.51], [-9.47, 3.39, 29.53], [-0.51, 4.71, 29.48], [-1.04, 1.6, 27.99], [-9.7, 0.85, 27.92], [-2.15, 4.32, 27.38], [-11.08, 1.64, 27.1], [-11.42, 0.83, 25.53], [-10.74, 3.35, 26.92], [-4.24, 5.3, 43.88], [-5.88, 2.91, 43.89], [-7.95, 1.36, 42.98], [-5.06, 4.1, 42.88], [-3.73, 3.27, 41.97], [-6.37, 4.91, 41.95], [-6.35, 2.1, 40.84], [-3.76, 0.61, 40.84], [-7.95, 4.09, 39.86], [-5.06, 1.36, 39.86], [-5.82, 0.09, 38.85], [-4.3, 2.63, 38.86], [-7.2, 2.63, 37.75], [-2.92, 0.09, 37.76], [-5.06, 4.09, 36.73], [-7.95, 1.36, 36.75], [-6.66, 0.67, 35.74], [-3.45, 2.04, 35.74], [-3.46, 4.77, 34.61], [-6.67, 3.4, 34.61], [-5.06, 1.36, 33.62], [-7.96, 4.09, 33.6], [-2.92, 2.82, 32.59], [-7.2, 5.37, 32.6], [-4.3, 5.37, 31.49], [-5.81, 2.82, 31.49], [-7.95, 1.32, 30.47], [-5.04, 4.09, 30.5], [-3.67, 3.42, 29.6], [-6.38, 4.66, 29.46], [-6.65, 1.25, 27.19], [-4.0, 0.73, 28.34], [-8.06, 4.17, 27.17], [-4.88, 1.48, 27.0], [-4.09, 0.75, 25.54], [-4.56, 3.2, 27.03]], "relaxed_positions_A": [[-5.8, 2.33, 7.12], [-7.73, 1.22, 6.51], [-7.73, 0.0, 8.53], [-5.8, 4.1, 8.63], [-5.79, 2.72, 10.57], [-7.73, 1.34, 10.53], [-7.73, 0.0, 12.47], [-5.8, 4.1, 12.47], [-5.8, 2.73, 14.4], [-7.73, 1.37, 14.4], [-7.73, 0.0, 16.34], [-5.8, 4.1, 16.34], [-5.8, 2.73, 18.27], [-7.73, 1.37, 18.27], [-7.73, 5.43, 20.15], [-5.78, 4.09, 20.21], [-5.76, 2.73, 22.17], [-7.72, 1.42, 22.03], [-7.71, 5.08, 23.44], [-5.87, 3.95, 24.2], [-1.94, 2.33, 7.12], [-3.87, 1.22, 6.51], [-3.86, 0.0, 8.53], [-1.93, 4.1, 8.63], [-1.93, 2.72, 10.57], [-3.86, 1.34, 10.53], [-3.86, 0.0, 12.47], [-1.93, 4.1, 12.47], [-1.93, 2.73, 14.4], [-3.86, 1.37, 14.4], [-3.86, 0.0, 16.34], [-1.93, 4.1, 16.34], [-1.93, 2.73, 18.27], [-3.86, 1.37, 18.27], [-3.85, 5.47, 20.22], [-1.93, 4.07, 20.24], [-1.93, 2.74, 22.23], [-3.86, 1.34, 22.18], [-3.91, 5.29, 24.01], [-1.93, 4.01, 24.2], [-9.66, 2.33, 7.12], [-0.0, 1.22, 6.51], [-0.0, 0.0, 8.53], [-9.66, 4.1, 8.63], [-9.66, 2.72, 10.57], [-11.59, 1.34, 10.53], [0.0, 0.0, 12.47], [-9.66, 4.1, 12.47], [-9.66, 2.73, 14.4], [0.0, 1.37, 14.4], [0.0, 0.0, 16.34], [-9.66, 4.1, 16.34], [-9.66, 2.73, 18.27], [0.0, 1.37, 18.27], [-0.02, 5.47, 20.22], [-9.67, 4.09, 20.2], [-9.69, 2.73, 22.16], [-0.01, 1.35, 22.18], [-11.55, 5.33, 24.02], [-9.59, 4.0, 24.14], [-10.05, 5.32, 43.84], [-0.1, 2.93, 43.84], [-2.17, 1.38, 42.93], [-10.86, 4.12, 42.83], [-9.54, 3.29, 41.92], [-0.59, 4.93, 41.9], [-0.57, 2.12, 40.8], [-9.57, 0.63, 40.79], [-2.17, 4.11, 39.82], [-10.87, 1.38, 39.81], [-0.03, 0.11, 38.81], [-10.11, 2.65, 38.81], [-1.42, 2.65, 37.71], [-8.72, 0.11, 37.71], [-10.86, 4.11, 36.69], [-2.17, 1.38, 36.71], [-0.88, 0.69, 35.69], [-9.26, 2.06, 35.69], [-9.26, 4.79, 34.57], [-0.88, 3.42, 34.57], [-10.86, 1.38, 33.57], [-2.17, 4.11, 33.55], [-8.73, 2.84, 32.54], [-1.42, 5.39, 32.55], [-10.11, 5.39, 31.45], [-0.03, 2.84, 31.45], [-2.2, 1.35, 30.43], [-10.82, 4.08, 30.46], [-9.47, 3.4, 29.5], [-0.52, 4.72, 29.42], [-1.02, 1.68, 28.03], [-9.71, 0.81, 27.99], [-2.19, 4.35, 27.32], [-11.06, 1.62, 27.14], [-11.42, 0.79, 25.59], [-10.64, 3.3, 26.9], [-4.25, 5.32, 43.84], [-5.9, 2.93, 43.84], [-7.96, 1.38, 42.93], [-5.07, 4.12, 42.83], [-3.74, 3.29, 41.92], [-6.38, 4.93, 41.9], [-6.36, 2.12, 40.8], [-3.78, 0.63, 40.79], [-7.97, 4.11, 39.82], [-5.07, 1.38, 39.81], [-5.83, 0.11, 38.81], [-4.31, 2.65, 38.81], [-7.21, 2.65, 37.71], [-2.93, 0.11, 37.71], [-5.07, 4.11, 36.69], [-7.97, 1.38, 36.71], [-6.68, 0.69, 35.69], [-3.47, 2.06, 35.69], [-3.47, 4.79, 34.57], [-6.68, 3.42, 34.57], [-5.07, 1.38, 33.57], [-7.97, 4.11, 33.55], [-2.93, 2.84, 32.54], [-7.21, 5.39, 32.55], [-4.31, 5.39, 31.45], [-5.83, 2.84, 31.45], [-7.97, 1.31, 30.35], [-5.05, 4.1, 30.45], [-3.67, 3.43, 29.57], [-6.39, 4.65, 29.4], [-6.66, 1.25, 27.22], [-4.03, 0.74, 28.39], [-8.0, 4.13, 27.06], [-4.89, 1.48, 27.02], [-4.06, 0.72, 25.6], [-4.58, 3.2, 27.04]], "largest_force_eV_per_A": 0.031}, "notes_on_the_results": {"warnings": ["The joined cell has rearranged, moving an atom of O in BaWO₄ by 2.0 Å, and another search could end elsewhere."]}, "run_times": ["structure search with the learned potential PET-MAD and D3 (132 atoms): 426 s on 16 vCPUs (AMD EPYC).", "r²SCAN+rVV10 potentials and edges of a bulk crystal in our DFT code, 2 runs (2 to 12 atoms): 6 to 12 s each on 16 vCPUs (AMD EPYC).", "HSE06 band edges of a bulk crystal in our DFT code, 2 runs (2 to 12 atoms): 4 to 25 s each on 16 vCPUs (AMD EPYC, Intel Xeon).", "r²SCAN+rVV10 relaxation of a slab in our DFT code, 3 runs (60 to 132 atoms): 46 to 706 s each on 16 vCPUs (AMD EPYC, Intel Xeon).", "r²SCAN+rVV10 single point of a slab in our DFT code, 3 runs (60 to 132 atoms): 18 to 105 s each on 16 vCPUs (AMD EPYC, Intel Xeon)."]}